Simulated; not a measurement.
{"material": "I-42d AgInSe₂(110) on P4₂/mnm GeO₂(100)", "family": "junctions of semiconductors and insulators", "design": {"substrate": "GeO2", "film": "AgInSe2", "fit": 1}, "method": "One abrupt interface between two stoichiometric slabs in vacuum, at 0 K, with the film strained to the substrate. Indices are on the axes of each space group's standard setting. Each crystal was relaxed beforehand in r²SCAN+rVV10 in VASP. The learned potential PET-MAD ranked its faces and endings, and with D3 chose the arrangement, and but for magnetic metals and some other magnets set the film's thinning and inner displacements and each slab's far face, which DFT holds as they are. r²SCAN+rVV10 in our DFT code (PAW, 480 eV, dipole correction) relaxed up to 6 Å on each side of the interface, and the same atoms of each slab alone, for up to three pairs of endings. The values are those of the pair with the highest work of separation less the cost of its two cuts, which is the potential's less what the bare slabs gain in DFT. Band edges are those of the unstrained bulk crystals in HSE06, plus any spin–orbit shift from r²SCAN in VASP, lined up by the atoms' potentials in each slab's middle, and followed to the interface along any field there.", "check_against_measurements": {"summary": "The valence offsets were compared with published measurements on 103 pairs, whatever face was measured, and the conduction offsets on 40, many of them derived from measured gaps. They were 0.91 and 0.93 eV off (root mean square). Half of the valence offsets were within 0.38 eV, but 19 missed by over 1 eV, and the worst by 3.9 eV. Sorted afterwards, those with a face that is said to be made neutral by a partly filled plane, or with a warning of a field, did no better than predicting no change, and those with a gap of over 6 eV were about 1.2 eV off. The work and the dipole are unchecked. About a fifth of the library was added after this comparison: most of its magnets, ordered alloys and semimetals, every crystal of over 24 atoms, and those with Pr, Nd or a noble gas.", "properties": {"valence offset": {"bar": "missed, with a mean error in a change of 0.92 eV, against a bar of 0.35 and 1.76 for predicting no change", "least_change_taken_as_resolved": "0.95 eV"}, "conduction offset": {"bar": "missed, with a mean error in a change of 0.70 eV, against a bar of 0.35 and 1.42 for predicting no change", "least_change_taken_as_resolved": "0.95 eV"}}}, "known_limit": "Our DFT code often warns that a k-mesh, which is shifted off Γ, lacks the crystal's symmetry. For 107 bulk crystals with that warning, the HSE06 gaps were within 0.1 eV of VASP's. Its effect on the slabs is untested.", "warnings": ["Nothing tests how far the two crystals would react in time, or whether this interface could be grown. Other faces, endings or oxygen contents can give very different values."], "substrate": {"formula": "GeO2", "space_group": "P4_2/mnm", "lattice_lengths_A": [4.4, 4.4, 2.875], "face": "(100)", "cells_in_the_ending": 1, "outer_planes_before_relaxing": "O, Ge at 0.9 Å, O at 1.7 Å, O at 2.2 Å", "on_the_relaxed_bare_face": "each element's outermost atom lies at a depth of 0.0 Å for O and 1.0 Å for Ge", "hse06_gap_eV": 3.75, "r2scan_rvv10_gap_without_spin_orbit_coupling_eV": 2.51, "spin_orbit_coupling_included": true, "bare_ionisation_energy_eV": 9.58, "bare_electron_affinity_eV": 5.83}, "film": {"formula": "AgInSe2", "space_group": "I-42d", "lattice_lengths_A": [6.128, 6.128, 11.779], "face": "(110)", "cells_in_the_ending": 1, "outer_planes_before_relaxing": "AgInSe₂, AgInSe₂ at 2.2 Å", "on_the_relaxed_bare_face": "each element's outermost atom lies at a depth of 0.0 Å for Se, 1.1 Å for In and 1.2 Å for Ag", "note": "The lattice lengths are the unstrained crystal's, and the bare levels the strained film's.", "hse06_gap_eV": 0.88, "r2scan_rvv10_gap_without_spin_orbit_coupling_eV": 0.36, "spin_orbit_coupling_included": true, "bare_ionisation_energy_eV": 5.9, "bare_electron_affinity_eV": 5.02}, "fit": "1 cell of AgInSe₂(110) on 4 of GeO₂(100), with [1-11] along [01-2], in 50.6 Å² and 140 atoms; the film is strained by +1.5% and −2.4% in the plane and +0.9% along its normal", "values": {"valence_offset_eV": 2.9, "conduction_offset_eV": 0.03, "work_of_separation_J_per_m2": 0.52, "shortest_distance_across_A": 2.2, "interface_dipole_eV": -0.77, "alignment": "between types I and II, as the two conduction edges are nearly level"}, "standard_errors": {}, "definitions": {"valence_offset_eV": "The film's valence edge less the substrate's.", "conduction_offset_eV": "The film's conduction edge less the substrate's.", "work_of_separation_J_per_m2": "The energy to part the interface into two relaxed slabs, with the film still strained.", "shortest_distance_across_A": "The shortest distance between an atom of the substrate and one of the film.", "interface_dipole_eV": "How far joining raises the film's levels against the substrate's, from where a common vacuum level puts them."}, "search": ["the learned potential PET-MAD, with D3's dispersion, relaxed 32 placings, and has a work of separation of 0.47 J/m² for this one", "GeO₂ ends, before relaxing and in one cell of its face, in O, Ge at 0.9 Å, O at 1.7 Å, O at 2.2 Å", "AgInSe₂ ends, before relaxing and in one cell of its face, in AgInSe₂, AgInSe₂ at 2.2 Å"], "other_endings": [], "bonding": "shortest distance across 2.20 Å (In–O, the film's atom first); contacts within 1.17 times their covalent radii and 0.7 Å of both atoms' shortest: In–O 2.0 per nm² at 2.20 Å, Se–Ge 2.0 per nm² at 2.69 Å", "structure": {"cell_A": [[5.751, 4.4, 0.0], [-5.751, 4.4, 0.0], [0.0, 0.0, 56.0]], "symbols": "O Ge O O Ge O O Ge O O Ge O O Ge O O Ge O O Ge O O Ge O O Ge O O Ge O O Ge O O Ge O O Ge O O Ge O O Ge O O Ge O O Ge O O Ge O O Ge O O Ge O O Ge O O Ge O O Ge O O Ge O O Ge O O Ge O O Ge O O Ge O O Ge O O Ge O O Ge O O Ge O Se Ag In Se Se Ag In Se Se Ag In Se Se Ag In Se Se Ag In Se Se Ag In Se Se Ag In Se Se Ag In Se Se Ag In Se Se Ag In Se Se Ag In Se", "substrate_atoms": 96, "positions_from_the_learned_potential_A": [[-2.88, 6.0, 7.24], [-1.44, 6.52, 8.21], [2.88, 3.2, 8.98], [-1.44, 5.32, 9.6], [-2.88, 4.4, 10.41], [4.31, 3.54, 11.26], [-2.88, 5.74, 11.76], [-1.44, 6.6, 12.61], [2.88, 3.06, 13.47], [-1.44, 5.26, 13.96], [-2.88, 4.4, 14.81], [4.31, 3.54, 15.67], [-2.88, 5.74, 16.16], [-1.44, 6.6, 17.01], [2.88, 3.06, 17.87], [-1.44, 5.26, 18.36], [-2.88, 4.4, 19.21], [4.31, 3.54, 20.08], [-2.87, 5.73, 20.6], [-1.44, 6.6, 21.41], [2.87, 3.11, 22.25], [-1.43, 5.41, 22.88], [-2.87, 4.37, 23.75], [4.32, 3.81, 24.56], [-0.0, 1.6, 7.24], [1.44, 2.12, 8.21], [0.0, 3.2, 8.98], [-4.31, 5.32, 9.6], [0.0, 0.0, 10.41], [1.44, 3.54, 11.26], [-0.0, 1.34, 11.76], [1.44, 2.2, 12.61], [0.0, 3.06, 13.47], [-4.31, 5.26, 13.96], [0.0, 0.0, 14.81], [1.44, 3.54, 15.67], [-0.0, 1.34, 16.16], [1.44, 2.2, 17.01], [0.0, 3.06, 17.87], [-4.31, 5.26, 18.36], [0.0, 0.0, 19.21], [1.44, 3.54, 20.07], [-0.0, 1.34, 20.59], [1.44, 2.19, 21.41], [0.02, 3.12, 22.21], [-4.33, 5.41, 22.9], [0.0, 8.72, 23.58], [1.42, 3.77, 24.56], [-0.0, 6.0, 7.24], [1.44, 6.52, 8.21], [0.0, 7.6, 8.98], [1.44, 5.32, 9.6], [0.0, 4.4, 10.41], [-4.31, 3.54, 11.26], [-0.0, 5.74, 11.76], [1.44, 6.6, 12.61], [0.0, 7.46, 13.47], [1.44, 5.26, 13.96], [0.0, 4.4, 14.81], [-4.31, 3.54, 15.67], [-0.0, 5.74, 16.16], [1.44, 6.6, 17.01], [0.0, 7.46, 17.87], [1.44, 5.26, 18.36], [0.0, 4.4, 19.21], [-4.31, 3.55, 20.08], [0.01, 5.73, 20.6], [1.45, 6.63, 21.42], [-0.0, 7.51, 22.22], [1.44, 5.4, 22.88], [-0.03, 4.33, 23.54], [-4.38, 3.68, 24.57], [2.87, 6.0, 7.24], [-1.44, 2.12, 8.21], [-2.88, 3.2, 8.98], [4.31, 5.32, 9.6], [2.88, 4.4, 10.41], [-1.44, 3.54, 11.26], [2.88, 5.74, 11.76], [-1.44, 2.2, 12.61], [-2.88, 3.06, 13.47], [4.31, 5.26, 13.96], [2.88, 4.4, 14.81], [-1.44, 3.54, 15.67], [2.88, 5.74, 16.16], [-1.44, 2.2, 17.01], [-2.88, 3.06, 17.87], [4.31, 5.26, 18.36], [2.88, 4.4, 19.21], [-1.44, 3.55, 20.08], [2.87, 5.75, 20.59], [-1.45, 2.23, 21.41], [-2.88, 3.15, 22.28], [4.32, 5.41, 22.82], [2.91, 4.37, 23.56], [-1.36, 3.65, 24.53], [-2.79, 5.4, 48.76], [1.94, 3.06, 47.6], [-3.78, 3.39, 47.66], [2.99, 5.49, 48.22], [-0.04, 7.57, 46.07], [-1.8, 5.45, 46.35], [4.41, 5.42, 46.07], [-0.1, 3.31, 46.0], [2.91, 5.47, 43.93], [-4.27, 3.3, 43.89], [1.44, 3.33, 43.91], [-2.87, 5.55, 43.91], [0.01, 3.34, 41.75], [-1.42, 1.12, 41.72], [-1.42, 5.52, 41.72], [0.01, 7.69, 41.7], [-2.87, 5.49, 39.56], [1.45, 3.31, 39.54], [-4.3, 3.32, 39.54], [2.88, 5.54, 39.51], [0.01, 7.74, 37.38], [-1.42, 5.52, 37.35], [-1.42, 1.12, 37.35], [0.01, 3.29, 37.33], [2.88, 5.49, 35.19], [-4.3, 3.31, 35.17], [1.46, 3.32, 35.17], [-2.87, 5.54, 35.14], [0.01, 3.34, 33.01], [-1.42, 1.12, 32.98], [-1.42, 5.52, 32.98], [0.01, 7.69, 32.96], [-2.92, 5.53, 30.84], [1.51, 3.44, 30.83], [-4.34, 3.34, 30.75], [2.93, 5.65, 30.79], [-0.18, 7.69, 28.7], [-1.67, 5.3, 28.54], [-1.35, 1.2, 28.6], [0.09, 3.35, 28.62], [2.8, 5.83, 26.65], [-4.01, 3.94, 27.11], [1.83, 3.45, 26.7], [-2.54, 5.81, 26.14]], "relaxed_positions_A": [[-2.88, 6.0, 7.24], [-1.44, 6.52, 8.21], [2.88, 3.2, 8.98], [-1.44, 5.32, 9.6], [-2.88, 4.4, 10.41], [4.31, 3.54, 11.26], [-2.88, 5.74, 11.76], [-1.44, 6.6, 12.61], [2.88, 3.06, 13.47], [-1.44, 5.26, 13.96], [-2.88, 4.4, 14.81], [4.31, 3.54, 15.67], [-2.88, 5.74, 16.16], [-1.44, 6.6, 17.01], [2.88, 3.06, 17.87], [-1.44, 5.26, 18.36], [-2.88, 4.4, 19.21], [4.31, 3.52, 20.05], [-2.86, 5.72, 20.59], [-1.43, 6.59, 21.41], [2.88, 3.1, 22.23], [-1.41, 5.4, 22.86], [-2.86, 4.37, 23.78], [4.33, 3.76, 24.51], [-0.0, 1.6, 7.24], [1.44, 2.12, 8.21], [0.0, 3.2, 8.98], [-4.31, 5.32, 9.6], [0.0, 0.0, 10.41], [1.44, 3.54, 11.26], [-0.0, 1.34, 11.76], [1.44, 2.2, 12.61], [0.0, 3.06, 13.47], [-4.31, 5.26, 13.96], [0.0, 0.0, 14.81], [1.44, 3.54, 15.67], [0.0, 1.34, 16.16], [1.44, 2.2, 17.01], [0.0, 3.06, 17.87], [-4.31, 5.26, 18.36], [0.0, 0.0, 19.21], [1.44, 3.53, 20.05], [-0.0, 1.33, 20.57], [1.44, 2.18, 21.41], [0.02, 3.12, 22.17], [-4.32, 5.4, 22.88], [0.02, 8.7, 23.56], [1.42, 3.71, 24.5], [-0.0, 6.0, 7.24], [1.44, 6.52, 8.21], [0.0, 7.6, 8.98], [1.44, 5.32, 9.6], [0.0, 4.4, 10.41], [-4.31, 3.54, 11.26], [-0.0, 5.74, 11.76], [1.44, 6.6, 12.61], [0.0, 7.46, 13.47], [1.44, 5.26, 13.96], [0.0, 4.4, 14.81], [-4.31, 3.54, 15.67], [0.0, 5.74, 16.16], [1.44, 6.6, 17.01], [0.0, 7.46, 17.87], [1.44, 5.26, 18.36], [0.0, 4.4, 19.21], [-4.31, 3.55, 20.06], [0.02, 5.72, 20.59], [1.46, 6.63, 21.42], [0.0, 7.51, 22.19], [1.45, 5.38, 22.85], [-0.01, 4.31, 23.52], [-4.37, 3.63, 24.53], [2.87, 6.0, 7.24], [-1.44, 2.12, 8.21], [-2.88, 3.2, 8.98], [4.31, 5.32, 9.6], [2.88, 4.4, 10.41], [-1.44, 3.54, 11.26], [2.88, 5.74, 11.76], [-1.44, 2.2, 12.61], [-2.88, 3.06, 13.47], [4.31, 5.26, 13.96], [2.88, 4.4, 14.81], [-1.44, 3.54, 15.67], [2.88, 5.74, 16.16], [-1.44, 2.2, 17.01], [-2.88, 3.06, 17.87], [4.31, 5.26, 18.36], [2.88, 4.4, 19.21], [-1.44, 3.54, 20.05], [2.88, 5.75, 20.57], [-1.45, 2.23, 21.41], [-2.88, 3.15, 22.26], [4.33, 5.4, 22.81], [2.91, 4.37, 23.57], [-1.34, 3.6, 24.49], [-2.86, 5.4, 48.7], [1.88, 3.06, 47.54], [-3.84, 3.39, 47.6], [2.92, 5.49, 48.16], [-0.11, 7.57, 46.01], [-1.87, 5.45, 46.29], [4.35, 5.42, 46.01], [-0.16, 3.31, 45.94], [2.85, 5.46, 43.87], [-4.34, 3.3, 43.83], [1.38, 3.33, 43.85], [-2.93, 5.55, 43.85], [-0.06, 3.34, 41.69], [-1.49, 1.12, 41.66], [-1.48, 5.51, 41.66], [-0.06, 7.69, 41.64], [-2.93, 5.49, 39.5], [1.39, 3.31, 39.48], [-4.36, 3.31, 39.48], [2.82, 5.54, 39.45], [-0.06, 7.74, 37.32], [-1.49, 5.52, 37.29], [-1.48, 1.11, 37.29], [-0.06, 3.29, 37.27], [2.82, 5.49, 35.13], [-4.36, 3.31, 35.11], [1.39, 3.31, 35.11], [-2.93, 5.54, 35.08], [-0.06, 3.34, 32.95], [-1.49, 1.12, 32.92], [-1.48, 5.51, 32.92], [-0.06, 7.69, 32.9], [-2.97, 5.51, 30.77], [1.48, 3.44, 30.81], [-4.4, 3.33, 30.71], [2.89, 5.64, 30.69], [-0.21, 7.66, 28.63], [-1.69, 5.25, 28.5], [-1.41, 1.16, 28.51], [0.07, 3.3, 28.56], [2.78, 5.79, 26.5], [-4.02, 3.88, 27.07], [1.79, 3.41, 26.65], [-2.57, 5.75, 26.07]], "largest_force_eV_per_A": 0.17}, "run_times": ["structure search with the learned potential PET-MAD and D3 (140 atoms): 376 s on 16 vCPUs (AMD EPYC).", "r²SCAN+rVV10 potentials and edges of a bulk crystal in our DFT code, 2 runs (6 to 8 atoms): 4 to 7 s each on 16 vCPUs (AMD EPYC).", "HSE06 band edges of a bulk crystal in our DFT code, 2 runs (6 to 8 atoms): 5 to 14 s each on 16 vCPUs (AMD EPYC).", "r²SCAN+rVV10 relaxation of a slab in our DFT code, 3 runs (44 to 140 atoms): 28 to 685 s each on 16 vCPUs (AMD EPYC, Intel Xeon).", "r²SCAN+rVV10 single point of a slab in our DFT code, 3 runs (44 to 140 atoms): 43 to 235 s each on 16 vCPUs (AMD EPYC)."]}